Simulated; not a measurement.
{"formula": "Fr4RbBr4", "space_group": "I4/m", "property": "relaxed structure and formation energy", "method": {"name": "r²SCAN+rVV10", "program": "our DFT code", "known_error": "On compounds with a large volume per atom in our tests, it missed measured formation enthalpies by 0.06 eV per atom and volumes by 1.7% on average."}, "notes": ["The values with spin–orbit coupling rest on a further run, with no atom moved and the spins started along c. All the others leave it out. In our tests on six compounds, our DFT code and VASP differed by 0.01 eV per atom on average in the coupling's effect on the formation energy.", "The hull is built from a list of measured and predicted phases of these elements, in the same method. Most of those were relaxed by a learned potential and then loosely by DFT, which in a few left the potential's cell as it was.", "The states at the Fermi level are averaged over about 0.1 eV.", "The formation energy is relative to bcc Fr (a calculated form, as the solid has never been made), bcc Rb and solid Br₂.", "Our list of phases has no other structure of this formula, so none was compared.", "Nearly all the compounds of Fr from which the hull is built are copies of like elements' compounds, so a missing competing phase is likelier than usual.", "Francium has no stable isotope, so this crystal is radioactive.", "Without a U, r²SCAN+rVV10 can turn an insulating oxide or halide with moments into a metal."], "caution": "Some of these results are doubtful; see the notes after them.", "structure": {"cell": {"a": 11.413, "c": 7.387}, "sites": [["Fr", "8h", 0.2048, 0.4061, 0], ["Rb", "2a", 0, 0, 0], ["Br", "8h", 0.0941, 0.7126, 0]], "relaxed_in": "r²SCAN+rVV10", "before_relaxation": {"source": "a guess, made by putting other elements into another crystal's structure, with its cell estimated from like compounds, by learned potentials and a fit to DFT's volumes", "space_group": "I4/m", "cell": {"a": 11.626, "c": 7.444}, "sites": [["Fr", "8h", 0.1963, 0.4016, 0], ["Rb", "2a", 0, 0, 0], ["Br", "8h", 0.0977, 0.7113, 0]]}}, "values": {"formation_energy_eV_per_atom": -1.7, "energy_above_hull_meV_per_atom": 71, "band_gap_eV": 0.0, "states_at_fermi_level_per_eV_per_atom": 0.17, "unenhanced_sommerfeld_coefficient_mJ_per_K2_per_mol_of_atoms": 0.4, "density_g_per_cm3": 4.48, "volume_Å3_per_atom": 53.46, "magnetic_order": "ferromagnetic", "kind_of_order_is_decided_in_this_method": false, "net_moment_μB_per_formula_unit": 0.84, "formation_energy_with_spin_orbit_eV_per_atom": -1.711, "band_gap_with_spin_orbit_eV": 0.0, "dimensions_of_bonding": 3, "is_polar": false, "nearest_neighbours_Å": {"Rb–Br": 3.45, "Fr–Br": 3.67}, "neighbours": {"Fr": "5 Br at 3.67 to 3.72 Å [FrBr₅ square pyramid]", "Rb": "4 Br at 3.45 Å [RbBr₄ square]", "Br": "1 Rb at 3.45 Å and 5 Fr at 3.67 to 3.72 Å"}, "lowest_mixture_of_other_formulas": [{"formula": "FrBr", "space_group": "Pm-3m", "share_of_atoms": 0.889, "formation_energy_eV_per_atom": -1.992, "structure_is_by_analogy": true}, {"formula": "Rb", "share_of_atoms": 0.111}], "energy_above_that_mixture_meV_per_atom": 71}, "notes_on_the_results": {"notes": ["DFT reaches this structure both by itself and after a learned potential has taken the relaxation's first steps. No distortion of lower symmetry was looked for, except any that an order of spins or orbitals brings, so the crystal may be unstable against one.", "The relaxed crystal is itself among the listed phases, one built by analogy with a form of Cs₄RbBr₄.", "The magnetic order is undecided, since no order with opposed spins was tried. DFT often gives a metal weak moments that the real one lacks, so this one's may not be real.", "It has no gap, as the valence and conduction bands overlap, by at least 0.41 eV.", "With spin–orbit coupling it has no gap, as the valence and conduction bands, of both spins together, overlap by at least 0.38 eV. Without it there is none, as they overlap by at least 0.41 eV. The two overlaps come from different k-points, so a change in them needn't all be the coupling's. Its states at the Fermi level have no value with spin–orbit coupling, since the ground state and the further runs with it and without it don't all have the same net moment, which may or may not be the coupling's doing."]}, "run_times": {"relaxation_and_ground_state": ["The learned potential PET-MAD, first guess at the structure, which DFT may not use (9 atoms): 11 s on 4 vCPUs (Intel Xeon).", "Our DFT code, r²SCAN+rVV10 single point, 3 runs (9 atoms): from 20 s (81 k-points, light settings) to 1.9 min (3×3×3 k-mesh, spin-polarised) on 4 vCPUs (Intel Xeon), summing to 3.7 min.", "Our DFT code, r²SCAN+rVV10 single point, 2 runs (9 atoms, 81 k-points, spin-polarised, light settings): 12 to 22 s each on 16 vCPUs (Intel Xeon).", "Our DFT code, r²SCAN+rVV10 relaxation, 4 runs (9 atoms): from 59 s (180 k-points, 4 steps) to 3.5 min (32 k-points, spin-polarised, 4 steps) on 16 vCPUs, summing to 8.9 min.", "Our DFT code, r²SCAN+rVV10 single point with band energies, 4 runs (9 atoms, 180 k-points, spin-polarised): from 51 s (bands at 7 k-points) to 2.1 min (bands at 91 k-points) on 16 vCPUs, summing to 5.2 min.", "Our DFT code, r²SCAN+rVV10 single point with density of states (9 atoms, 45 k-points, 360-point k-mesh for the density of states, spin-polarised): 61 s on 16 vCPUs (Intel Xeon).", "Our DFT code, r²SCAN+rVV10+SOC single point with density of states (9 atoms, 45 k-points, 360-point k-mesh for the density of states): 3.9 min on 16 vCPUs (Intel Xeon).", "Our DFT code, r²SCAN+rVV10+SOC single point with band energies (9 atoms, 45 k-points, bands at 17 k-points): 2.0 min on 16 vCPUs (Intel Xeon).", "Together these used 6.0 vCPU-hours."]}}